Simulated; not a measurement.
{"series": "Clusters of 3 atoms on 4H-SiC(0001), with one H on each top Si atom", "what_changes": "the metal", "about": "These values are gathered from the members' own records, and the series may have further members that aren't given here. A pair of members is compared in the methods that have both. The methods disagree on it if two put it in opposite orders, each by more than any stated margin, and it's otherwise too close to tell if one is within that margin. Signs are counted likewise. A percentage is null where the mean size is within the margin. Agreement between methods doesn't show that they're right.", "quantities": [{"quantity": "binding per atom, against lone adatoms, in eV", "methods_and_checks": ["Slab DFT in our DFT code, on the lowest flat and heaped clusters that a search with learned potentials and DFT found. Each semilocal method relaxed those, and any hybrid's or VASP's values are single points. A positive binding is a gain. One that breaks or much stretches a bond of the slab counts as reacted, and is used only where no other was found, or where most clusters react. A cluster is heaped if an atom sits on top of others, or stands over 1.2 Å above one and clearly further from the slab, so an upright one counts. Any other is called flat, and can be tilted, puckered or even three-dimensional. Either may be a saddle. This method missed our own marks against measurements. In r²SCAN+rVV10, dimers' binding on metals had a median error of 47% (0.09 eV; always guessing the measured median gives 34%), too strong in 6 of 14, with the right sign in 10 of 11 changes over 0.1 eV. Lone atoms' binding, nearly all on metals, had a median error of 26% (0.53 eV; always guessing the measured median gives 15%), too strong in 21 of 26, with the right sign in 48 of 62 changes over 0.1 eV. Whether the flat cluster of six is the lower gave the observed wetting in 50 of 59 pairs, and wrongly said 'wets' in 9 and 'does not wet' in 0, while guessing that metals alone are wetted gets 50. No nitride, silica or passivated face was among these. The search can miss a form's lowest cluster, and the slab, its mesh or a sheet's cell can be too small. A search of twice the effort from another seed, on 25 random pairs whose surface mostly stays intact, ended over 0.1 eV lower for 8 of 129 structures and as much higher for 1 (by at most 1.2 eV, or 11% of that one's binding against free atoms). It found 6 forms that the first hadn't, and missed 3. With a denser mesh (and a metal one layer thicker) or a wider sheet, the binding per atom of 12 clusters of four against free atoms moved by at most 0.09 eV (2%). Heaped less flat moved by at most 0.11 eV (10% of its mean size), but for one case whose new search missed the lowest heap, by 2.0 eV."], "members": [{"member": "Ag", "r²SCAN+rVV10": 0.9, "PBEsol": 0.94, "rev-vdW-DF2": 0.87}, {"member": "Al", "note": "Its flat form's atoms differ in height by 1.0 Å, so that form isn't a level layer. In PBEsol its lone adatom is another, from a wider search. Its own record lists doubts.", "r²SCAN+rVV10": 1.19, "PBEsol": 0.95, "rev-vdW-DF2": 0.97}, {"member": "Au", "note": "The surface reacts, and a lower structure may well have been missed.", "r²SCAN+rVV10": 1.01, "PBEsol": 1.05, "rev-vdW-DF2": 0.98}, {"member": "Bi", "note": "Its own record lists doubts.", "r²SCAN+rVV10": 1.45, "PBEsol": 1.83, "rev-vdW-DF2": 1.7}, {"member": "Co", "note": "The surface reacts, and a lower structure may well have been missed.", "r²SCAN+rVV10": 0.62, "PBEsol": 0.6, "rev-vdW-DF2": 0.66}, {"member": "Cu", "note": "A reacted structure lies 0.9 eV lower in r²SCAN+rVV10. In PBEsol its lone adatom is another, from a wider search. Its own record lists doubts.", "r²SCAN+rVV10": 1.15, "PBEsol": 0.8, "rev-vdW-DF2": 1.12}, {"member": "Fe", "note": "The surface reacts, and a lower structure may well have been missed.", "r²SCAN+rVV10": 0.79, "PBEsol": 0.63, "rev-vdW-DF2": 0.63}, {"member": "In", "r²SCAN+rVV10": 0.83, "PBEsol": 0.7, "rev-vdW-DF2": 0.7}, {"member": "Ir", "note": "The surface reacts, and a lower structure may well have been missed.", "r²SCAN+rVV10": 0.83, "PBEsol": 0.75, "rev-vdW-DF2": 0.85}, {"member": "Mg", "note": "Its own record lists doubts.", "r²SCAN+rVV10": 0.24, "PBEsol": 0.28, "rev-vdW-DF2": 0.13}, {"member": "Mn", "note": "In rev-vdW-DF2 its lone adatom is another, from a wider search. In PBEsol a structure is from another search. The surface reacts, and a lower structure may well have been missed.", "r²SCAN+rVV10": 0.82, "PBEsol": 0.95, "rev-vdW-DF2": 1.13}, {"member": "Mo", "note": "In PBEsol its lone adatom is another, from a wider search. The surface reacts, and a lower structure may well have been missed.", "r²SCAN+rVV10": 1.91, "PBEsol": 1.68, "rev-vdW-DF2": 2.06}, {"member": "Ni", "note": "The surface reacts, and a lower structure may well have been missed.", "r²SCAN+rVV10": 0.4, "PBEsol": 0.29, "rev-vdW-DF2": 0.39}, {"member": "Pd", "note": "The surface reacts, and a lower structure may well have been missed.", "r²SCAN+rVV10": 0.64, "PBEsol": 0.6, "rev-vdW-DF2": 0.61}, {"member": "Pt", "note": "The surface reacts, and a lower structure may well have been missed.", "r²SCAN+rVV10": 0.84, "PBEsol": 0.71, "rev-vdW-DF2": 0.77}, {"member": "Re", "note": "The surface reacts, and a lower structure may well have been missed.", "r²SCAN+rVV10": 1.44, "PBEsol": 1.42, "rev-vdW-DF2": 1.57}, {"member": "Ru", "note": "The surface reacts, and a lower structure may well have been missed.", "r²SCAN+rVV10": 0.65, "PBEsol": 0.47, "rev-vdW-DF2": 0.55}, {"member": "Sb", "note": "Its own record lists doubts.", "r²SCAN+rVV10": 1.72, "PBEsol": 2.02, "rev-vdW-DF2": 1.86}, {"member": "Sn", "note": "Its own record lists doubts.", "r²SCAN+rVV10": 1.48, "PBEsol": 1.6, "rev-vdW-DF2": 1.51}, {"member": "Ta", "note": "The surface reacts, and a lower structure may well have been missed.", "r²SCAN+rVV10": 1.89, "PBEsol": 1.9, "rev-vdW-DF2": 1.91}, {"member": "Ti", "note": "The surface reacts, and a lower structure may well have been missed.", "r²SCAN+rVV10": 1.62, "PBEsol": 2.05, "rev-vdW-DF2": 1.88}, {"member": "W", "note": "The surface reacts, and a lower structure may well have been missed.", "r²SCAN+rVV10": 1.98, "PBEsol": 1.75, "rev-vdW-DF2": 1.97}, {"member": "Zn", "note": "Its own record lists doubts.", "r²SCAN+rVV10": 0.21, "PBEsol": 0.24, "rev-vdW-DF2": 0.08}], "agreement": {"margin": 0.04, "all methods": {"on_each_member's_sign": {"agree": 23, "disagree": 0}, "on_each_pair's_order": {"agree": 211, "disagree": 20, "too_close_to_tell": 22}}, "PBEsol against r²SCAN+rVV10": {"on_each_member's_sign": {"agree": 23, "disagree": 0}, "on_each_pair's_order": {"agree": 215, "disagree": 13, "too_close_to_tell": 25}, "mean_difference": -0.0174, "mean_absolute_difference_as_percent_of_the_mean_size": 14.0, "mean_absolute_difference_in_changes_between_members_as_percent_of_their_mean_size": 35.8}, "rev-vdW-DF2 against r²SCAN+rVV10": {"on_each_member's_sign": {"agree": 23, "disagree": 0}, "on_each_pair's_order": {"agree": 223, "disagree": 4, "too_close_to_tell": 26}, "mean_difference": 0.0126, "mean_absolute_difference_as_percent_of_the_mean_size": 9.8, "mean_absolute_difference_in_changes_between_members_as_percent_of_their_mean_size": 25.5}}}, {"quantity": "energy per atom over the bulk metal, in eV", "methods_and_checks": ["Slab DFT in our DFT code, on the lowest flat and heaped clusters that a search with learned potentials and DFT found. Each semilocal method relaxed those, and any hybrid's or VASP's values are single points. A positive binding is a gain. One that breaks or much stretches a bond of the slab counts as reacted, and is used only where no other was found, or where most clusters react. A cluster is heaped if an atom sits on top of others, or stands over 1.2 Å above one and clearly further from the slab, so an upright one counts. Any other is called flat, and can be tilted, puckered or even three-dimensional. Either may be a saddle. This method missed our own marks against measurements. In r²SCAN+rVV10, dimers' binding on metals had a median error of 47% (0.09 eV; always guessing the measured median gives 34%), too strong in 6 of 14, with the right sign in 10 of 11 changes over 0.1 eV. Lone atoms' binding, nearly all on metals, had a median error of 26% (0.53 eV; always guessing the measured median gives 15%), too strong in 21 of 26, with the right sign in 48 of 62 changes over 0.1 eV. Whether the flat cluster of six is the lower gave the observed wetting in 50 of 59 pairs, and wrongly said 'wets' in 9 and 'does not wet' in 0, while guessing that metals alone are wetted gets 50. No nitride, silica or passivated face was among these. The search can miss a form's lowest cluster, and the slab, its mesh or a sheet's cell can be too small. A search of twice the effort from another seed, on 25 random pairs whose surface mostly stays intact, ended over 0.1 eV lower for 8 of 129 structures and as much higher for 1 (by at most 1.2 eV, or 11% of that one's binding against free atoms). It found 6 forms that the first hadn't, and missed 3. With a denser mesh (and a metal one layer thicker) or a wider sheet, the binding per atom of 12 clusters of four against free atoms moved by at most 0.09 eV (2%). Heaped less flat moved by at most 0.11 eV (10% of its mean size), but for one case whose new search missed the lowest heap, by 2.0 eV."], "members": [{"member": "Ag", "r²SCAN+rVV10": 1.9, "PBEsol": 1.74, "rev-vdW-DF2": 1.64}, {"member": "Al", "note": "Its flat form's atoms differ in height by 1.0 Å, so that form isn't a level layer. In PBEsol its lone adatom is another, from a wider search. Its own record lists doubts.", "r²SCAN+rVV10": 2.25, "PBEsol": 2.24, "rev-vdW-DF2": 1.97}, {"member": "Au", "note": "The surface reacts, and a lower structure may well have been missed.", "r²SCAN+rVV10": 1.53, "PBEsol": 1.38, "rev-vdW-DF2": 1.35}, {"member": "Co", "note": "The surface reacts, and a lower structure may well have been missed.", "r²SCAN+rVV10": 1.91, "PBEsol": 1.56, "rev-vdW-DF2": 1.86}, {"member": "Cu", "note": "A reacted structure lies 0.9 eV lower in r²SCAN+rVV10. In PBEsol its lone adatom is another, from a wider search. Its own record lists doubts.", "r²SCAN+rVV10": 2.24, "PBEsol": 2.08, "rev-vdW-DF2": 1.98}, {"member": "Fe", "note": "The surface reacts, and a lower structure may well have been missed.", "r²SCAN+rVV10": 2.26, "PBEsol": 2.03, "rev-vdW-DF2": 2.33}, {"member": "Ir", "note": "The surface reacts, and a lower structure may well have been missed.", "r²SCAN+rVV10": 2.0, "PBEsol": 1.71, "rev-vdW-DF2": 1.98}, {"member": "Mg", "note": "Its own record lists doubts.", "r²SCAN+rVV10": 1.48, "PBEsol": 1.38, "rev-vdW-DF2": 1.12}, {"member": "Mo", "note": "In PBEsol its lone adatom is another, from a wider search. The surface reacts, and a lower structure may well have been missed.", "r²SCAN+rVV10": 2.79, "PBEsol": 2.66, "rev-vdW-DF2": 2.62}, {"member": "Ni", "note": "The surface reacts, and a lower structure may well have been missed.", "r²SCAN+rVV10": 1.58, "PBEsol": 1.19, "rev-vdW-DF2": 1.46}, {"member": "Pd", "note": "The surface reacts, and a lower structure may well have been missed.", "r²SCAN+rVV10": 1.07, "PBEsol": 0.8, "rev-vdW-DF2": 0.98}, {"member": "Pt", "note": "The surface reacts, and a lower structure may well have been missed.", "r²SCAN+rVV10": 1.0, "PBEsol": 0.94, "rev-vdW-DF2": 0.93}, {"member": "Re", "note": "The surface reacts, and a lower structure may well have been missed.", "r²SCAN+rVV10": 3.38, "PBEsol": 3.18, "rev-vdW-DF2": 3.24}, {"member": "Ru", "note": "The surface reacts, and a lower structure may well have been missed.", "r²SCAN+rVV10": 2.38, "PBEsol": 2.21, "rev-vdW-DF2": 2.45}, {"member": "Ta", "note": "The surface reacts, and a lower structure may well have been missed.", "r²SCAN+rVV10": 2.66, "PBEsol": 2.46, "rev-vdW-DF2": 2.6}, {"member": "Ti", "note": "The surface reacts, and a lower structure may well have been missed.", "r²SCAN+rVV10": 1.22, "PBEsol": 1.04, "rev-vdW-DF2": 1.2}, {"member": "W", "note": "The surface reacts, and a lower structure may well have been missed.", "r²SCAN+rVV10": 3.52, "PBEsol": 3.24, "rev-vdW-DF2": 3.26}, {"member": "Zn", "note": "Its own record lists doubts.", "r²SCAN+rVV10": 1.38, "PBEsol": 1.3, "rev-vdW-DF2": 0.93}], "agreement": {"margin": 0.04, "all methods": {"on_each_member's_sign": {"agree": 18, "disagree": 0}, "on_each_pair's_order": {"agree": 134, "disagree": 10, "too_close_to_tell": 9}}, "PBEsol against r²SCAN+rVV10": {"on_each_member's_sign": {"agree": 18, "disagree": 0}, "on_each_pair's_order": {"agree": 142, "disagree": 4, "too_close_to_tell": 7}, "mean_difference": -0.189, "mean_absolute_difference_as_percent_of_the_mean_size": 9.3, "mean_absolute_difference_in_changes_between_members_as_percent_of_their_mean_size": 13.6}, "rev-vdW-DF2 against r²SCAN+rVV10": {"on_each_member's_sign": {"agree": 18, "disagree": 0}, "on_each_pair's_order": {"agree": 141, "disagree": 3, "too_close_to_tell": 9}, "mean_difference": -0.147, "mean_absolute_difference_as_percent_of_the_mean_size": 8.0, "mean_absolute_difference_in_changes_between_members_as_percent_of_their_mean_size": 19.6}}}, {"quantity": "heaped less flat, for the whole cluster (positive if flat is lower), in eV", "methods_and_checks": ["Slab DFT in our DFT code, on the lowest flat and heaped clusters that a search with learned potentials and DFT found. Each semilocal method relaxed those, and any hybrid's or VASP's values are single points. A positive binding is a gain. One that breaks or much stretches a bond of the slab counts as reacted, and is used only where no other was found, or where most clusters react. A cluster is heaped if an atom sits on top of others, or stands over 1.2 Å above one and clearly further from the slab, so an upright one counts. Any other is called flat, and can be tilted, puckered or even three-dimensional. Either may be a saddle. This method missed our own marks against measurements. In r²SCAN+rVV10, dimers' binding on metals had a median error of 47% (0.09 eV; always guessing the measured median gives 34%), too strong in 6 of 14, with the right sign in 10 of 11 changes over 0.1 eV. Lone atoms' binding, nearly all on metals, had a median error of 26% (0.53 eV; always guessing the measured median gives 15%), too strong in 21 of 26, with the right sign in 48 of 62 changes over 0.1 eV. Whether the flat cluster of six is the lower gave the observed wetting in 50 of 59 pairs, and wrongly said 'wets' in 9 and 'does not wet' in 0, while guessing that metals alone are wetted gets 50. No nitride, silica or passivated face was among these. The search can miss a form's lowest cluster, and the slab, its mesh or a sheet's cell can be too small. A search of twice the effort from another seed, on 25 random pairs whose surface mostly stays intact, ended over 0.1 eV lower for 8 of 129 structures and as much higher for 1 (by at most 1.2 eV, or 11% of that one's binding against free atoms). It found 6 forms that the first hadn't, and missed 3. With a denser mesh (and a metal one layer thicker) or a wider sheet, the binding per atom of 12 clusters of four against free atoms moved by at most 0.09 eV (2%). Heaped less flat moved by at most 0.11 eV (10% of its mean size), but for one case whose new search missed the lowest heap, by 2.0 eV."], "members": [{"member": "Al", "note": "Its flat form's atoms differ in height by 1.0 Å, so that form isn't a level layer. In PBEsol its lone adatom is another, from a wider search. Its own record lists doubts.", "r²SCAN+rVV10": -0.02, "rev-vdW-DF2": -0.03}, {"member": "Bi", "note": "Its own record lists doubts.", "r²SCAN+rVV10": 0.1, "PBEsol": 0.05, "rev-vdW-DF2": 0.1}, {"member": "Cu", "note": "A reacted structure lies 0.9 eV lower in r²SCAN+rVV10. In PBEsol its lone adatom is another, from a wider search. Its own record lists doubts.", "r²SCAN+rVV10": -0.33, "rev-vdW-DF2": -0.55}, {"member": "In", "r²SCAN+rVV10": 0.01, "PBEsol": -0.03}, {"member": "Mg", "note": "Its own record lists doubts.", "r²SCAN+rVV10": 0.18, "PBEsol": 0.18, "rev-vdW-DF2": 0.18}, {"member": "Sb", "note": "Its own record lists doubts.", "r²SCAN+rVV10": 0.05, "PBEsol": 0.01, "rev-vdW-DF2": 0.03}, {"member": "Sn", "note": "Its own record lists doubts.", "r²SCAN+rVV10": 0.02, "PBEsol": -0.04, "rev-vdW-DF2": 0.02}, {"member": "Zn", "note": "Its own record lists doubts.", "r²SCAN+rVV10": 0.22, "PBEsol": 0.19, "rev-vdW-DF2": 0.14}], "agreement": {"margin": 0.05, "all methods": {"on_each_member's_sign": {"agree": 3, "disagree": 0, "too_close_to_tell": 5}, "on_each_pair's_order": {"agree": 19, "disagree": 0, "too_close_to_tell": 7}}, "rev-vdW-DF2 against r²SCAN+rVV10": {"on_each_member's_sign": {"agree": 4, "disagree": 0, "too_close_to_tell": 3}, "on_each_pair's_order": {"agree": 16, "disagree": 0, "too_close_to_tell": 5}, "mean_difference": -0.0471, "mean_absolute_difference_as_percent_of_the_mean_size": 35.9, "mean_absolute_difference_in_changes_between_members_as_percent_of_their_mean_size": 39.4}, "PBEsol against r²SCAN+rVV10": {"on_each_member's_sign": {"agree": 2, "disagree": 0, "too_close_to_tell": 4}, "on_each_pair's_order": {"agree": 10, "disagree": 0, "too_close_to_tell": 5}, "mean_difference": -0.0367, "mean_absolute_difference_as_percent_of_the_mean_size": 37.9, "mean_absolute_difference_in_changes_between_members_as_percent_of_their_mean_size": 22.8}}}]}